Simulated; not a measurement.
{"subject": "a clean grain boundary", "material": "RhAl (CsCl type)", "boundary": "Σ3 (552)/(112)[1-10] asymmetric tilt boundary", "method": "Plane-wave PAW DFT in our DFT code, at 0 K, without vibrations or spin–orbit coupling. The cell is a periodic bicrystal of 126 atoms, with two equivalent boundaries about 13 Å apart. r²SCAN relaxed its atoms (to 0.01 eV/Å, from a shaken start in place of the program's test for saddles) and its third vector, with the other two held at r²SCAN's bulk lattice. The boundary's energy is the bicrystal's excess over the perfect crystal, on the same k-points in the plane. The work of separation is the energy to part one boundary into two faces in the same repeat, so it has no plastic work and no larger reconstruction. The faces are as the cut leaves them, and may keep part of the boundary. r²SCAN relaxed the faces on a coarser mesh, and their energy is on the bicrystal's. The values in PBEsol and RPBE are single points on r²SCAN's structures, scaled evenly to each method's own bulk volume. The bicrystal's mesh has 56 k-points, a Gaussian smearing of 0.15 eV is extrapolated to none, and the smooth cutoff's middle is 450 eV in r²SCAN, 450 eV in PBEsol and 450 eV in RPBE. The search for lower electronic states was on for these energies.", "search": "Potentials only proposed the structures. 2,464 trials, many with annealing, varied the grains' slide and the boundary's number of atoms, in repeats of up to 2 coincidence cells, at the crystal's own composition. Most ran on the learned potential NEP89, and the learned potential PET-MAD ranked the best. The first two searches, which were independent, did not end on the same energy. r²SCAN relaxed 6 candidates, and this is the lowest that ended soundly, or the simplest within 0.003 J/m² plus 0.7% of it. The cut is the weakest that the potential found among 98 flat and wavy ones, with the two weakest compared in r²SCAN.", "lab_check": "Our energies of conducting compounds' boundaries have no lab check, as we found no usable measurement.", "our_tests": "These are of samples from all our crystals. Of 62 boundaries searched again, about three times as long and from other seeds, 4 fell by 3 to 5% in energy and no other by over 1%. In 30, grains 1.7 times as thick changed the energy by 1.3% on average (at most 6.5%), and the excess volume by 0.03 Å (10% of its mean). Relaxing 13 again, with no symmetry and the program's own tolerances and test for saddles, left 12 within 0.5%, while one grain of the other transformed. On six, VASP's r²SCAN was within 3% of our DFT code's in the work of separation, and in the energy within 4%, or 0.003 J/m² for a twin of 0.02.", "doubts": ["Its work of separation is an upper bound, as a larger repeat or a further search may find a weaker cut."], "geometry": {"disorientation_deg": 60.0, "lower_grain's_directions": {"x": "[1-10]", "y": "[11-5]"}, "r²SCAN_lattice_constants_A": [2.979, 2.979, 2.979], "in_series": ["the misorientation of the (111) twin, on other planes through [1-10], at 19.5° (the plane's inclination to (111))"]}, "boundary_energy_J_m2": {"r²SCAN": 1.597, "PBEsol": 1.602, "RPBE": 1.379}, "work_of_separation_J_m2": {"r²SCAN": 3.16, "PBEsol": 3.32, "RPBE": 2.54}, "agreement": "The methods agree on the sign of the boundary's energy, and span 14% of r²SCAN's value. The methods agree on the sign of the work of separation, and span 25% of r²SCAN's value.", "r²SCAN_form": {"about": "A bond joins unlike atoms within 3.22 Å, so any between like atoms go uncounted. An atom is disturbed if its nearest shells, of twelve or more atoms, lie, as a root mean square, over a tenth of the shortest bond from their places in either grain. A hole's radius is the distance from its middle to the nearest nucleus. Counts are for one boundary.", "excess_volume_A3_per_A2": 0.41, "repeat_in_coincidence_cells": 1, "repeat's_area_A2": 65.2, "the_boundary's_plane_is": "no mirror or glide plane", "disturbed_atoms_per_nm2": 36.8, "net_bonds_missing_per_nm2": 18.4, "bonds_cut_in_separation_per_nm2": 19.9, "shortest_distances_A": {"bicrystal": {"Al–Al": 2.41, "Al–Rh": 2.4, "Rh–Rh": 2.85}, "bulk": {"Al–Al": 2.98, "Al–Rh": 2.58, "Rh–Rh": 2.98}}, "roomiest_hole's_radius_A": {"bicrystal": 2.16, "bulk": 1.67}}, "r²SCAN_sites": {"about": "The 12 most disturbed of the boundary's unlike sites, and then the bulk's.", "columns": ["element", "height_over_the_boundary_A", "in_each_repeat", "bonds", "shortest_bond_A", "mean_bond_A", "voronoi_volume_A3"], "rows": [["Rh", -0.8, 1, 7, 2.49, 2.59, 14.6], ["Rh", 0.35, 1, 8, 2.61, 2.68, 15.6], ["Al", 0.33, 1, 6, 2.51, 2.54, 14.4], ["Rh", 1.49, 1, 7, 2.51, 2.58, 14.3], ["Al", 0.67, 1, 7, 2.4, 2.56, 12.9], ["Al", -1.55, 1, 7, 2.4, 2.55, 12.8], ["Al", -0.38, 1, 7, 2.41, 2.56, 12.9], ["Al", 1.85, 1, 7, 2.42, 2.56, 13.0], ["Al", -2.0, 1, 9, 2.49, 2.78, 16.0], ["Rh", -2.04, 1, 7, 2.52, 2.56, 13.7], ["Al", -0.86, 1, 7, 2.56, 2.59, 14.1], ["Al", 1.39, 1, 5, 2.57, 2.62, 16.2], ["Rh", "bulk", null, 8, 2.58, 2.58, 13.2], ["Al", "bulk", null, 8, 2.58, 2.58, 13.2]]}, "r²SCAN_other_forms": [{"repeat_in_coincidence_cells": 2, "boundary_energy_J_m2": 1.716, "excess_volume_A3_per_A2": 0.48}, {"repeat_in_coincidence_cells": 2, "boundary_energy_J_m2": 1.731, "excess_volume_A3_per_A2": 0.48}], "r²SCAN_structure": {"about": "The relaxed bicrystal, in Cartesian Å. One boundary lies at z = 13.17, and the other at about 0.", "cell": [[4.212, 0.0, 0.0], [0.0, 15.477, 0.0], [2.106, 7.156, 26.348]], "atoms": ["Al 1.05 11.98 0.07", "Rh 3.16 10.59 0.22", "Rh 1.05 1.26 0.49", "Al 1.05 9.18 0.55", "Rh 3.16 7.75 0.97", "Al 1.05 6.29 1.23", "Al 3.16 15.34 1.24", "Rh 1.05 13.99 1.52", "Al 1.05 3.44 1.69", "Rh 3.16 4.88 1.73", "Al 3.16 12.57 1.81", "Rh 1.05 11.13 2.32", "Rh 3.16 2.05 2.53", "Al 3.16 9.72 2.60", "Al 1.05 16.10 2.98", "Rh 1.05 8.31 3.01", "Al 3.16 6.87 3.32", "Rh 3.16 14.58 3.52", "Rh 1.05 5.45 3.75", "Al 1.05 13.16 3.88", "Al 3.16 4.03 4.10", "Rh 3.16 11.73 4.29", "Rh 1.05 2.61 4.54", "Al 1.05 10.28 4.69", "Al 3.16 16.66 4.96", "Rh 3.16 8.87 5.04", "Al 1.05 7.44 5.39", "Rh 1.05 15.18 5.45", "Rh 3.16 6.03 5.78", "Al 3.16 13.73 5.92", "Al 1.05 4.61 6.16", "Rh 1.05 12.30 6.30", "Rh 3.16 3.17 6.56", "Al 3.16 10.87 6.71", "Al 1.05 17.22 6.95", "Rh 1.05 9.45 7.08", "Rh 3.16 15.77 7.42", "Al 3.16 8.04 7.47", "Rh 1.05 6.61 7.82", "Al 1.05 14.30 7.91", "Al 3.16 5.20 8.18", "Rh 3.16 12.87 8.32", "Rh 1.05 3.75 8.57", "Al 1.05 11.45 8.76", "Al 3.16 17.79 8.99", "Rh 3.16 10.03 9.12", "Rh 1.05 16.37 9.34", "Al 1.05 8.61 9.54", "Rh 3.16 7.17 9.85", "Al 3.16 14.86 9.88", "Al 1.05 5.75 10.26", "Rh 1.05 13.43 10.33", "Rh 3.16 4.35 10.54", "Al 1.05 18.39 11.05", "Rh 1.05 10.59 11.13", "Al 3.16 12.04 11.17", "Rh 3.16 16.97 11.35", "Al 1.05 15.61 11.62", "Al 3.16 9.18 11.63", "Rh 1.05 7.72 11.89", "Al 3.16 6.29 12.31", "Rh 3.16 14.22 12.37", "Rh 1.05 4.88 12.64", "Al 3.16 3.49 12.79", "Al 5.27 9.65 13.50", "Rh 5.27 12.19 13.50", "Rh 5.27 17.39 13.53", "Al 5.27 14.68 13.84", "Al 3.16 7.84 14.57", "Al 3.16 12.96 14.66", "Rh 3.16 5.19 14.67", "Rh 3.16 10.41 14.70", "Rh 3.16 15.58 14.91", "Al 3.16 18.04 15.03", "Al 5.27 6.11 15.67", "Rh 5.27 8.70 15.87", "Al 5.27 11.30 15.89", "Rh 5.27 19.01 16.03", "Al 5.27 16.46 16.03", "Rh 5.27 13.84 16.09", "Rh 3.16 7.01 17.05", "Al 3.16 9.59 17.08", "Al 3.16 19.92 17.14", "Rh 3.16 12.16 17.20", "Al 3.16 14.72 17.26", "Rh 3.16 17.28 17.33", "Al 5.27 7.87 18.27", "Rh 5.27 5.31 18.33", "Rh 5.27 10.46 18.35", "Al 5.27 18.19 18.43", "Al 5.27 13.01 18.47", "Rh 5.27 15.58 18.49", "Al 3.16 6.19 19.48", "Rh 3.16 8.74 19.51", "Al 3.16 11.32 19.61", "Rh 3.16 19.06 19.61", "Rh 3.16 13.89 19.70", "Al 3.16 16.45 19.73", "Rh 5.27 7.05 20.72", "Al 5.27 9.62 20.74", "Al 5.27 19.92 20.78", "Rh 5.27 12.17 20.86", "Rh 5.27 17.33 20.88", "Al 5.27 14.76 20.94", "Rh 3.16 20.83 21.89", "Al 3.16 7.92 21.95", "Rh 3.16 10.47 22.01", "Al 3.16 18.19 22.08", "Al 3.16 13.04 22.13", "Rh 3.16 15.63 22.16", "Rh 5.27 8.79 23.12", "Al 5.27 21.65 23.18", "Rh 5.27 19.10 23.18", "Al 5.27 11.33 23.32", "Rh 5.27 13.93 23.34", "Al 5.27 16.52 23.54", "Al 3.16 20.07 24.18", "Rh 3.16 7.06 24.30", "Rh 3.16 12.23 24.51", "Rh 3.16 17.44 24.54", "Al 3.16 9.67 24.55", "Al 3.16 14.79 24.64", "Al 5.27 7.96 25.37", "Rh 5.27 20.72 25.69", "Al 5.27 12.98 25.71", "Rh 5.27 10.44 25.71"]}, "run_times": ["search for the boundary's low forms, on the learned potential NEP89 (in LAMMPS) and the learned potential PET-MAD, 4 runs: 1,325 to 1,693 s each on 16 vCPUs (AMD EPYC).", "r²SCAN relaxation of the bulk, in our DFT code (2 atoms): 17 s on 16 vCPUs (AMD EPYC).", "r²SCAN relaxation of one form of the boundary, with single points of it and of the perfect crystal, in our DFT code, 2 runs (126 to 128 atoms): 510 to 587 s each on 16 vCPUs (AMD EPYC).", "r²SCAN relaxation of one form of the boundary, with single points of it and of the perfect crystal, in our DFT code, 4 runs (130 to 252 atoms): 160 to 370 s each on 32 vCPUs (AMD EPYC).", "r²SCAN single points of the bicrystal and the perfect crystal, in our DFT code, 3 runs (126 to 252 atoms): 1,906 to 2,001 s each on 32 vCPUs (AMD EPYC).", "search for the weakest cut, on the learned potential PET-MAD (126 atoms): 178 s on 16 vCPUs (AMD EPYC).", "r²SCAN relaxation and single point of the cleaved cell, in our DFT code, 2 runs (126 atoms): 570 to 713 s each on 32 vCPUs (AMD EPYC).", "PBEsol relaxation of the bulk, in our DFT code (2 atoms): 13 s on 16 vCPUs (AMD EPYC).", "PBEsol single points of the bicrystal and the perfect crystal, in our DFT code (126 atoms): 1,197 s on 16 vCPUs (AMD EPYC).", "PBEsol single point of the cleaved cell, in our DFT code (126 atoms): 194 s on 32 vCPUs (AMD EPYC).", "RPBE relaxation of the bulk, in our DFT code (2 atoms): 14 s on 16 vCPUs (AMD EPYC).", "RPBE single points of the bicrystal and the perfect crystal, in our DFT code (126 atoms): 1,218 s on 16 vCPUs (AMD EPYC).", "RPBE single point of the cleaved cell, in our DFT code (126 atoms): 226 s on 32 vCPUs (AMD EPYC)."]}